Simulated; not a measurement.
{"series": "Adsorption of the compounds MCl4 on GaN(10-10), with one OH on each top Ga and one H on each top N", "what_changes": "the central atom M", "about": "These values are gathered from the members' own records, and the series may have further members that aren't given here. A pair of members is compared in the methods that have both. The methods disagree on it if two put it in opposite orders, each by more than any stated margin, and it's otherwise too close to tell if one is within that margin. Signs are counted likewise. A percentage is null where the mean size is within the margin. Agreement between methods doesn't show that they're right.", "quantities": [{"quantity": "adsorption energy, in eV", "methods_and_checks": ["Plane-wave PAW DFT, with one adsorbate in a periodic slab's cell. A learned potential proposed the poses, r²SCAN+rVV10 relaxed the best, and the other functionals took its lowest structure, which they relaxed again on metals and left as it was elsewhere, so another form may be lower in them. Each value is for the lowest structure found in which the adsorbate stays whole, counted from the clean slab and the free adsorbate, and is negative for binding. A member that reacted in every start, or in effect in its lowest structure, is missing. Reactions weren't searched for and no barrier was calculated, so a member with no remark on a lower product may be only metastable too. Members can also differ in their cell, as each one's coverage shows, and unlike surfaces in their slab's thickness and in how fully they're ended."], "members": [{"member": "SiCl4", "note": "1.0 per nm²; Si bonded to the surface's O at 1.87 Å, hydrogen-bonded; the search also met a lower product of a reaction, at -1.71 eV in r²SCAN+rVV10; its class is unchecked against measurements", "r²SCAN+rVV10": -0.74, "rev-vdW-DF2": -0.53, "RPBE-D3": -0.34, "HSE06-D3": -0.84, "ωB97M-V": -0.84}, {"member": "TiCl4", "note": "1.0 per nm²; Ti bonded to the surface's O at 2.14 Å, hydrogen-bonded; its class is unchecked against measurements", "r²SCAN+rVV10": -1.8, "rev-vdW-DF2": -1.44, "RPBE-D3": -1.45, "HSE06-D3": -1.92, "ωB97M-V": -1.89}, {"member": "ZrCl4", "note": "1.0 per nm²; Zr bonded to the surface's O at 2.25 Å, hydrogen-bonded; its class is unchecked against measurements", "r²SCAN+rVV10": -2.49, "rev-vdW-DF2": -2.11, "RPBE-D3": -2.02, "HSE06-D3": -2.61, "ωB97M-V": -2.67}, {"member": "HfCl4", "note": "1.0 per nm²; Hf bonded to the surface's O at 2.22 Å, hydrogen-bonded; its class is unchecked against measurements", "r²SCAN+rVV10": -2.54, "rev-vdW-DF2": -2.13, "RPBE-D3": -2.03, "HSE06-D3": -2.66, "ωB97M-V": -2.72}], "agreement": {"margin": 0.05, "all methods": {"on_each_member's_sign": {"agree": 4, "disagree": 0}, "on_each_pair's_order": {"agree": 5, "disagree": 0, "too_close_to_tell": 1}}, "rev-vdW-DF2 against r²SCAN+rVV10": {"on_each_member's_sign": {"agree": 4, "disagree": 0}, "on_each_pair's_order": {"agree": 5, "disagree": 0, "too_close_to_tell": 1}, "mean_difference": 0.34, "mean_absolute_difference_as_percent_of_the_mean_size": 18.0, "mean_absolute_difference_in_changes_between_members_as_percent_of_their_mean_size": 10.2}, "RPBE-D3 against r²SCAN+rVV10": {"on_each_member's_sign": {"agree": 4, "disagree": 0}, "on_each_pair's_order": {"agree": 5, "disagree": 0, "too_close_to_tell": 1}, "mean_difference": 0.433, "mean_absolute_difference_as_percent_of_the_mean_size": 22.9, "mean_absolute_difference_in_changes_between_members_as_percent_of_their_mean_size": 9.0}, "HSE06-D3 against r²SCAN+rVV10": {"on_each_member's_sign": {"agree": 4, "disagree": 0}, "on_each_pair's_order": {"agree": 5, "disagree": 0, "too_close_to_tell": 1}, "mean_difference": -0.115, "mean_absolute_difference_as_percent_of_the_mean_size": 6.1, "mean_absolute_difference_in_changes_between_members_as_percent_of_their_mean_size": 1.0}, "ωB97M-V against r²SCAN+rVV10": {"on_each_member's_sign": {"agree": 4, "disagree": 0}, "on_each_pair's_order": {"agree": 5, "disagree": 0, "too_close_to_tell": 1}, "mean_difference": -0.137, "mean_absolute_difference_as_percent_of_the_mean_size": 7.3, "mean_absolute_difference_in_changes_between_members_as_percent_of_their_mean_size": 5.7}}}]}